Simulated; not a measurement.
{"material": "Cmce Ba₅Sb₄(201) on F-43m ErNiSb(110)", "family": "junctions of semiconductors and insulators", "design": {"substrate": "ErNiSb", "film": "Ba5Sb4", "fit": 1}, "method": "One abrupt interface between two stoichiometric slabs in vacuum, at 0 K, with the film strained to the substrate. Indices are on the axes of each space group's standard setting. Each crystal was relaxed beforehand in r²SCAN+rVV10 in VASP. The learned potential PET-MAD ranked its faces and endings, and with D3 chose the arrangement, and but for magnetic metals and some other magnets set the film's thinning and inner displacements and each slab's far face, which DFT holds as they are. r²SCAN+rVV10 in our DFT code (PAW, 480 eV, dipole correction) relaxed up to 6 Å on each side of the interface, and the same atoms of each slab alone, for up to three pairs of endings. The values are those of the pair with the highest work of separation less the cost of its two cuts, which is the potential's less what the bare slabs gain in DFT. Band edges are those of the unstrained bulk crystals in HSE06, plus any spin–orbit shift from r²SCAN in VASP, lined up by the atoms' potentials in each slab's middle, and followed to the interface along any field there.", "check_against_measurements": {"summary": "The valence offsets were compared with published measurements on 103 pairs, whatever face was measured, and the conduction offsets on 40, many of them derived from measured gaps. They were 0.91 and 0.93 eV off (root mean square). Half of the valence offsets were within 0.38 eV, but 19 missed by over 1 eV, and the worst by 3.9 eV. Sorted afterwards, those with a face that is said to be made neutral by a partly filled plane, or with a warning of a field, did no better than predicting no change, and those with a gap of over 6 eV were about 1.2 eV off. The work and the dipole are unchecked. About a fifth of the library was added after this comparison: most of its magnets, ordered alloys and semimetals, every crystal of over 24 atoms, and those with Pr, Nd or a noble gas.", "properties": {"valence offset": {"bar": "missed, with a mean error in a change of 0.92 eV, against a bar of 0.35 and 1.76 for predicting no change", "least_change_taken_as_resolved": "0.95 eV"}, "conduction offset": {"bar": "missed, with a mean error in a change of 0.70 eV, against a bar of 0.35 and 1.42 for predicting no change", "least_change_taken_as_resolved": "0.95 eV"}}}, "known_limit": "Where our DFT code holds a lanthanide's 4f shell in the core, it uses pslibrary's PAW files with an added f projector. That projector was set by agreement with VASP, so a repeat in VASP isn't wholly independent. Our DFT code often warns that a k-mesh, which is shifted off Γ, lacks the crystal's symmetry. For 107 bulk crystals with that warning, the HSE06 gaps were within 0.1 eV of VASP's. Its effect on the slabs is untested.", "warnings": ["The 4f electrons of Er are held in the core, as for a trivalent atom, by pslibrary's PAW files with an added f projector that was set by agreement with VASP.", "Nothing tests how far the two crystals would react in time, or whether this interface could be grown. Other faces, endings or oxygen contents can give very different values."], "caution": "Some of these results are doubtful; see the notes after them.", "substrate": {"formula": "ErNiSb", "space_group": "F-43m", "lattice_lengths_A": [6.252, 6.252, 6.252], "face": "(110)", "cells_in_the_ending": 1, "outer_planes_before_relaxing": "ErNiSb, ErNiSb at 2.2 Å", "on_the_relaxed_bare_face": "each element's outermost atom lies at a depth of 0.0 Å for Sb, 0.1 Å for Er and 0.3 Å for Ni", "hse06_gap_eV": 0.4, "r2scan_rvv10_gap_without_spin_orbit_coupling_eV": 0.38, "spin_orbit_coupling_included": true, "bare_ionisation_energy_eV": 3.9, "bare_electron_affinity_eV": 3.5}, "film": {"formula": "Ba5Sb4", "space_group": "Cmce", "lattice_lengths_A": [17.812, 9.064, 9.107], "face": "(201)", "cells_in_the_ending": 1, "outer_planes_before_relaxing": "BaSb₂, Ba₂ at 0.7 Å, Ba at 1.1 Å, BaSb₂ at 1.5 Å", "on_the_relaxed_bare_face": "each element's outermost atom lies at a depth of 0.0 Å for Ba and 0.0 Å for Sb", "note": "The lattice lengths are the unstrained crystal's, and the bare levels the strained film's.", "hse06_gap_eV": 0.71, "r2scan_rvv10_gap_without_spin_orbit_coupling_eV": 0.46, "spin_orbit_coupling_included": true, "bare_ionisation_energy_eV": 3.3, "bare_electron_affinity_eV": 2.59}, "fit": "1 cell of Ba₅Sb₄(201) on 4 of ErNiSb(110), with [010] along [1-10], in 110.5 Å² and 183 atoms; the film is strained by −1.8% and −2.5% in the plane and +1.6% along its normal", "values": {"valence_offset_eV": -0.46, "conduction_offset_eV": -0.15, "work_of_separation_J_per_m2": 1.51, "shortest_distance_across_A": 2.52, "interface_dipole_eV": -1.06, "alignment": "between types I and II, as the two conduction edges are nearly level"}, "standard_errors": {}, "definitions": {"valence_offset_eV": "The film's valence edge less the substrate's.", "conduction_offset_eV": "The film's conduction edge less the substrate's.", "work_of_separation_J_per_m2": "The energy to part the interface into two relaxed slabs, with the film still strained.", "shortest_distance_across_A": "The shortest distance between an atom of the substrate and one of the film.", "interface_dipole_eV": "How far joining raises the film's levels against the substrate's, from where a common vacuum level puts them."}, "search": ["the learned potential PET-MAD, with D3's dispersion, relaxed 32 placings, and has a work of separation of 1.53 J/m² for this one", "ErNiSb ends, before relaxing and in one cell of its face, in ErNiSb, ErNiSb at 2.2 Å", "Ba₅Sb₄ ends, before relaxing and in one cell of its face, in BaSb₂, Ba₂ at 0.7 Å, Ba at 1.1 Å, BaSb₂ at 1.5 Å", "the potential has no spin, and was given Y in place of Er"], "other_endings": [], "bonding": "shortest distance across 2.52 Å (Sb–Ni, the film's atom first); contacts within 1.17 times their covalent radii and 0.7 Å of both atoms' shortest: Sb–Ni 2.7 per nm² at 2.52–2.82 Å, Sb–Er 5.4 per nm² at 2.99–3.57 Å, Ba–Ni 2.7 per nm² at 3.15–3.29 Å, Ba–Sb 5.4 per nm² at 3.27–3.74 Å, Ba–Er 1.8 per nm² at 3.53–3.72 Å", "structure": {"cell_A": [[-8.841, 0.0, 0.0], [-4.421, -12.503, 0.0], [0.0, 0.0, 56.0]], "symbols": "Er Ni Sb Er Ni Sb Er Ni Sb Er Ni Sb Er Ni Sb Er Ni Sb Er Ni Sb Er Ni Sb Er Ni Sb Er Ni Sb Er Ni Sb Er Ni Sb Er Ni Sb Er Ni Sb Er Ni Sb Er Ni Sb Er Ni Sb Er Ni Sb Er Ni Sb Er Ni Sb Er Ni Sb Er Ni Sb Er Ni Sb Er Ni Sb Er Ni Sb Er Ni Sb Er Ni Sb Er Ni Sb Er Ni Sb Er Ni Sb Er Ni Sb Er Ni Sb Er Ni Sb Er Ni Sb Er Ni Sb Er Ni Sb Er Ni Sb Er Ni Sb Er Ni Sb Er Ni Sb Ba Sb Sb Ba Ba Ba Sb Sb Ba Ba Sb Sb Ba Ba Ba Sb Sb Ba Ba Sb Sb Ba Ba Ba Sb Sb Ba Ba Sb Sb Ba Ba Ba Sb Sb Ba Ba Sb Sb Ba Ba Ba Sb Sb Ba Ba Sb Sb Ba Ba Ba Sb Sb Ba Ba Sb Sb Ba Ba Ba Sb Sb Ba", "substrate_atoms": 120, "positions_from_the_learned_potential_A": [[-6.63, -3.07, 6.6], [-8.84, -4.76, 6.8], [-6.63, -6.19, 6.55], [-8.84, -6.25, 8.87], [-6.63, -1.59, 8.87], [-8.84, -3.11, 8.85], [-6.63, -3.13, 11.11], [-8.84, -4.69, 11.11], [-6.63, -6.25, 11.11], [-8.84, -0.0, 13.32], [-6.63, -1.56, 13.32], [-8.84, -3.13, 13.32], [-6.63, -3.13, 15.53], [-8.84, -4.69, 15.53], [-6.63, -6.25, 15.53], [-8.84, -6.25, 17.74], [-6.63, -1.56, 17.74], [-8.84, -3.13, 17.74], [-6.63, -3.13, 19.95], [-8.84, -4.69, 19.95], [-6.63, -6.25, 19.95], [-8.84, -6.25, 22.2], [-6.63, -1.57, 22.19], [-8.84, -3.12, 22.18], [-6.65, -3.1, 24.44], [-8.85, -4.68, 24.38], [-6.59, -6.25, 24.44], [-8.81, -6.2, 26.55], [-6.64, -1.57, 26.71], [-8.93, -3.09, 26.61], [-2.21, -3.07, 6.6], [-4.42, -4.76, 6.8], [-2.21, -6.19, 6.55], [-4.42, -6.25, 8.87], [-2.21, -1.59, 8.87], [-4.42, -3.11, 8.85], [-2.21, -3.13, 11.11], [-4.42, -4.69, 11.11], [-11.05, -6.25, 11.11], [-4.42, -0.0, 13.32], [-2.21, -1.56, 13.32], [-4.42, -3.13, 13.32], [-2.21, -3.13, 15.53], [-4.42, -4.69, 15.53], [-11.05, -6.25, 15.53], [-4.42, -6.25, 17.74], [-2.21, -1.56, 17.74], [-4.42, -3.13, 17.74], [-2.21, -3.13, 19.95], [-4.42, -4.69, 19.95], [-2.21, -6.25, 19.95], [-4.42, -6.25, 22.19], [-2.21, -1.56, 22.18], [-4.43, -3.13, 22.19], [-2.23, -3.09, 24.41], [-4.43, -4.72, 24.45], [-2.25, -6.22, 24.44], [-4.44, -6.21, 26.85], [-2.21, -1.55, 26.68], [-4.43, -3.09, 26.6], [-6.63, -9.32, 6.6], [-8.84, -11.01, 6.8], [-6.63, -12.44, 6.55], [-8.84, -12.5, 8.87], [-6.63, -7.84, 8.87], [-8.84, -9.36, 8.85], [-6.63, -9.38, 11.11], [-8.84, -10.94, 11.11], [-2.21, 0.0, 11.11], [-8.84, -6.25, 13.32], [-6.63, -7.81, 13.32], [-8.84, -9.38, 13.32], [-6.63, -9.38, 15.53], [-8.84, -10.94, 15.53], [-2.21, 0.0, 15.53], [-4.42, 0.0, 17.74], [-6.63, -7.81, 17.74], [-8.84, -9.38, 17.74], [-6.63, -9.38, 19.95], [-8.84, -10.94, 19.95], [-6.63, -12.5, 19.95], [-4.41, -0.0, 22.21], [-6.62, -7.82, 22.18], [-8.84, -9.39, 22.18], [-6.61, -9.39, 24.4], [-8.84, -10.97, 24.44], [-6.61, -12.49, 24.5], [-8.84, -12.44, 26.83], [-6.59, -7.86, 26.62], [-8.85, -9.28, 26.57], [-11.05, -9.32, 6.6], [-4.42, -11.01, 6.8], [-11.05, -12.44, 6.55], [-4.42, -12.5, 8.87], [-11.05, -7.84, 8.87], [-4.42, -9.36, 8.85], [-11.05, -9.38, 11.11], [-4.42, -10.94, 11.11], [-6.63, 0.0, 11.11], [-4.42, -6.25, 13.32], [-11.05, -7.81, 13.32], [-4.42, -9.38, 13.32], [-11.05, -9.38, 15.53], [-4.42, -10.94, 15.53], [-6.63, 0.0, 15.53], [0.0, 0.0, 17.74], [-11.05, -7.81, 17.74], [-4.42, -9.38, 17.74], [-11.05, -9.38, 19.95], [-4.42, -10.94, 19.95], [-11.05, -12.5, 19.95], [-13.26, -12.5, 22.21], [-11.05, -7.81, 22.17], [-4.42, -9.39, 22.18], [-11.04, -9.36, 24.39], [-4.39, -10.97, 24.44], [-11.04, -12.49, 24.48], [-13.17, -12.39, 26.87], [-11.05, -7.77, 26.58], [-4.37, -9.29, 26.59], [-8.67, -3.54, 49.45], [-4.79, -12.2, 49.4], [-6.33, -6.52, 49.43], [-3.53, -8.4, 49.08], [-10.35, -12.48, 48.67], [-4.41, -3.97, 48.46], [-10.55, -5.75, 47.97], [-2.59, -0.85, 48.03], [-7.31, -9.68, 48.09], [-7.56, -6.18, 46.28], [-6.97, -2.5, 46.39], [-10.32, -10.01, 46.41], [-4.41, -11.88, 45.82], [-1.6, -3.22, 45.54], [-3.07, -7.15, 45.21], [-5.96, -8.94, 44.95], [-5.03, -3.96, 44.81], [-4.46, -0.37, 44.77], [-8.88, -9.3, 43.15], [-9.4, -5.69, 43.09], [-1.55, -0.79, 43.01], [-7.48, -2.53, 42.61], [-5.97, -6.44, 42.34], [-4.46, -10.34, 42.08], [-10.38, -12.08, 41.68], [-11.37, -7.18, 41.6], [-3.05, -3.58, 41.53], [-7.48, -12.5, 39.92], [-6.96, -8.9, 39.85], [-5.96, -3.98, 39.77], [-8.88, -5.73, 39.38], [-10.39, -9.64, 39.11], [-7.48, -1.03, 38.84], [-1.55, -2.78, 38.45], [-4.98, -10.37, 38.37], [-4.46, -6.76, 38.3], [-4.46, -3.19, 36.68], [-9.4, -12.09, 36.62], [-10.4, -7.18, 36.54], [-7.48, -8.92, 36.14], [-1.55, -0.32, 35.88], [-8.88, -4.23, 35.61], [-5.96, -5.97, 35.21], [-6.95, -1.07, 35.14], [-11.89, -9.97, 35.07], [-2.99, -6.35, 33.51], [-2.47, -2.77, 33.3], [-6.05, -10.42, 33.16], [-8.89, -12.25, 32.81], [-5.85, -3.6, 32.86], [-7.44, -7.39, 32.49], [-10.49, -9.2, 32.13], [-9.21, -4.27, 31.92], [-8.87, -0.61, 31.77], [-4.41, -9.66, 30.0], [-4.72, -5.91, 30.34], [-6.5, -0.14, 29.14], [-2.62, -3.23, 29.48], [-10.4, -6.97, 29.62], [-8.4, -10.19, 29.76], [-2.04, -0.11, 28.96], [-6.98, -7.07, 28.98], [-6.92, -3.51, 29.16]], "relaxed_positions_A": [[-6.63, -3.07, 6.6], [-8.84, -4.76, 6.8], [-6.63, -6.19, 6.55], [-8.84, -6.25, 8.87], [-6.63, -1.59, 8.87], [-8.84, -3.11, 8.85], [-6.63, -3.13, 11.11], [-8.84, -4.69, 11.11], [-6.63, -6.25, 11.11], [-8.84, 0.0, 13.32], [-6.63, -1.56, 13.32], [-8.84, -3.13, 13.32], [-6.63, -3.13, 15.53], [-8.84, -4.69, 15.53], [-6.63, -6.25, 15.53], [-8.84, -6.25, 17.74], [-6.63, -1.56, 17.74], [-8.84, -3.13, 17.74], [-6.63, -3.13, 19.95], [-8.84, -4.69, 19.95], [-6.63, -6.25, 19.95], [-8.84, -6.26, 22.17], [-6.63, -1.56, 22.16], [-8.84, -3.12, 22.15], [-6.65, -3.11, 24.39], [-8.86, -4.69, 24.33], [-6.59, -6.24, 24.36], [-8.78, -6.19, 26.46], [-6.64, -1.56, 26.6], [-8.94, -3.1, 26.54], [-2.21, -3.07, 6.6], [-4.42, -4.76, 6.8], [-2.21, -6.19, 6.55], [-4.42, -6.25, 8.87], [-2.21, -1.59, 8.87], [-4.42, -3.11, 8.85], [-2.21, -3.13, 11.11], [-4.42, -4.69, 11.11], [-11.05, -6.25, 11.11], [-4.42, 0.0, 13.32], [-2.21, -1.56, 13.32], [-4.42, -3.13, 13.32], [-2.21, -3.13, 15.53], [-4.42, -4.69, 15.53], [-11.05, -6.25, 15.53], [-4.42, -6.25, 17.74], [-2.21, -1.56, 17.74], [-4.42, -3.13, 17.74], [-2.21, -3.13, 19.95], [-4.42, -4.69, 19.95], [-2.21, -6.25, 19.95], [-4.42, -6.26, 22.16], [-2.21, -1.55, 22.15], [-4.44, -3.13, 22.16], [-2.24, -3.09, 24.36], [-4.44, -4.71, 24.37], [-2.25, -6.2, 24.39], [-4.47, -6.21, 26.73], [-2.21, -1.54, 26.55], [-4.44, -3.1, 26.53], [-6.63, -9.32, 6.6], [-8.84, -11.01, 6.8], [-6.63, -12.44, 6.55], [-8.84, -12.5, 8.87], [-6.63, -7.84, 8.87], [-8.84, -9.36, 8.85], [-6.63, -9.38, 11.11], [-8.84, -10.94, 11.11], [-2.21, 0.0, 11.11], [-8.84, -6.25, 13.32], [-6.63, -7.81, 13.32], [-8.84, -9.38, 13.32], [-6.63, -9.38, 15.53], [-8.84, -10.94, 15.53], [-2.21, 0.0, 15.53], [-4.42, 0.0, 17.74], [-6.63, -7.81, 17.74], [-8.84, -9.38, 17.74], [-6.63, -9.38, 19.95], [-8.84, -10.94, 19.95], [-6.63, -12.5, 19.95], [-4.42, -0.0, 22.19], [-6.63, -7.81, 22.16], [-8.83, -9.38, 22.16], [-6.62, -9.39, 24.36], [-8.84, -10.98, 24.38], [-6.61, -12.49, 24.45], [-8.84, -12.48, 26.73], [-6.6, -7.82, 26.51], [-8.89, -9.29, 26.51], [-11.05, -9.32, 6.6], [-4.42, -11.01, 6.8], [-11.05, -12.44, 6.55], [-4.42, -12.5, 8.87], [-11.05, -7.84, 8.87], [-4.42, -9.36, 8.85], [-11.05, -9.38, 11.11], [-4.42, -10.94, 11.11], [-6.63, 0.0, 11.11], [-4.42, -6.25, 13.32], [-11.05, -7.81, 13.32], [-4.42, -9.38, 13.32], [-11.05, -9.38, 15.53], [-4.42, -10.94, 15.53], [-6.63, 0.0, 15.53], [0.0, 0.0, 17.74], [-11.05, -7.81, 17.74], [-4.42, -9.38, 17.74], [-11.05, -9.38, 19.95], [-4.42, -10.94, 19.95], [-11.05, -12.5, 19.95], [-13.26, -12.5, 22.19], [-11.05, -7.8, 22.15], [-4.42, -9.38, 22.16], [-11.05, -9.38, 24.33], [-4.4, -10.97, 24.38], [-11.05, -12.5, 24.43], [-13.19, -12.43, 26.77], [-11.05, -7.75, 26.47], [-4.36, -9.29, 26.53], [-8.66, -3.57, 49.4], [-4.78, -12.23, 49.35], [-6.32, -6.55, 49.38], [-3.52, -8.43, 49.03], [-10.35, -12.51, 48.61], [-4.4, -4.0, 48.41], [-10.55, -5.78, 47.92], [-2.59, -0.88, 47.98], [-7.3, -9.71, 48.03], [-7.56, -6.21, 46.22], [-6.96, -2.53, 46.34], [-10.32, -10.04, 46.36], [-4.4, -11.91, 45.77], [-1.59, -3.25, 45.49], [-3.07, -7.18, 45.15], [-5.96, -8.97, 44.9], [-5.03, -4.0, 44.76], [-4.46, -0.4, 44.72], [-8.88, -9.33, 43.1], [-9.4, -5.73, 43.03], [-1.55, -0.82, 42.96], [-7.47, -2.56, 42.56], [-5.96, -6.47, 42.29], [-4.46, -10.38, 42.02], [-10.38, -12.12, 41.62], [-11.37, -7.21, 41.55], [-3.05, -3.61, 41.48], [-7.47, -12.53, 39.87], [-6.95, -8.93, 39.8], [-5.96, -4.01, 39.72], [-8.87, -5.76, 39.33], [-10.39, -9.67, 39.06], [-7.47, -1.07, 38.79], [-1.55, -2.81, 38.39], [-4.98, -10.4, 38.32], [-4.46, -6.79, 38.25], [-4.45, -3.22, 36.63], [-9.4, -12.12, 36.57], [-10.39, -7.21, 36.49], [-7.47, -8.95, 36.09], [-1.54, -0.35, 35.82], [-8.88, -4.26, 35.56], [-5.96, -6.0, 35.16], [-6.95, -1.1, 35.08], [-11.89, -10.0, 35.01], [-2.98, -6.37, 33.43], [-2.46, -2.79, 33.29], [-6.04, -10.46, 33.15], [-8.89, -12.28, 32.73], [-5.84, -3.64, 32.77], [-7.42, -7.42, 32.4], [-10.47, -9.22, 32.09], [-9.23, -4.3, 31.88], [-8.9, -0.63, 31.66], [-4.4, -9.7, 29.94], [-4.7, -5.97, 30.29], [-6.51, -0.14, 29.03], [-2.59, -3.27, 29.33], [-10.38, -7.0, 29.51], [-8.42, -10.23, 29.66], [-2.04, -0.12, 28.86], [-6.95, -7.1, 28.9], [-6.88, -3.53, 29.05]], "largest_force_eV_per_A": 0.023}, "notes_on_the_results": {"warnings": ["The joined cell has rearranged, moving an atom of Sb in Ba₅Sb₄ by 1.5 Å, and another search could end elsewhere."]}, "run_times": ["structure search with the learned potential PET-MAD and D3 (183 atoms): 272 s on 16 vCPUs (AMD EPYC).", "r²SCAN+rVV10 potentials and edges of a bulk crystal in our DFT code, 2 runs (3 to 18 atoms): 5 to 13 s each on 16 vCPUs (AMD EPYC).", "HSE06 band edges of a bulk crystal in our DFT code (3 atoms): 26 s on 16 vCPUs (AMD EPYC).", "HSE06 band edges of a bulk crystal in our DFT code (18 atoms): 25 s on 16 vCPUs (AMD EPYC).", "r²SCAN+rVV10 relaxation of a slab in our DFT code, 3 runs (63 to 183 atoms): 68 to 1,282 s each on 16 vCPUs (Intel Xeon).", "r²SCAN+rVV10 single point of a slab in our DFT code, 3 runs (63 to 183 atoms): 42 to 885 s each on 16 vCPUs (AMD EPYC, Intel Xeon)."]}